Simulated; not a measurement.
{"formula": "Ba6GaSb2", "space_group": "P-62m", "property": "electron–phonon coupling and superconductivity", "method": {"name": "An attempt at harmonic phonons and their coupling to the electrons by linear response in r²SCAN, without spin–orbit coupling", "program": "dft", "known_error": "In our tests, several metals that have been made had an imaginary phonon in PBEsol, and of the 48 that didn't, three had one in r²SCAN."}, "notes": ["The run wasn't on the structure given, but on the one to which it relaxes again in r²SCAN without dispersion forces or moments."], "caution": "The crystal's structure or ground state is in some doubt; see the notes after the results.", "values": {"electron_phonon_coupling_lambda": null, "superconducting_temperature_K": null}, "structure": {"cell": {"a": 9.09, "c": 5.222}, "sites": [["Ba", "3f", 0.4194, 0, 0], ["Ba", "3g", 0.7483, 0, 0.5], ["Ga", "1a", 0, 0, 0], ["Sb", "2d", "1/3", "2/3", 0.5]], "relaxed_in": "r²SCAN+rVV10", "starting_structure": "a guess, made by putting other elements into another crystal's structure, and relaxing or resizing it with learned potentials"}, "ground_state": {"method": "r²SCAN+rVV10", "program": "dft", "energy_above_hull_meV_per_atom": 23, "magnetic_order": "ferromagnetic", "kind_of_order_is_decided_in_this_method": false}, "notes_on_the_results": {"notes": ["No value is given. The ground state has moments, which a run in PBEsol didn't keep, and this calculation is of the crystal without them.", "In r²SCAN it has an imaginary harmonic phonon, of 1.4i meV at q = (0, 0, 0.5) in the reciprocal axes of the cell that is given, which is small enough to be an error of the meshes or the functional. Over the two modes of that frequency, Ba has 57% of the atoms' mean square displacement and Ga 43%. That displacement is 69% in the plane of a and b and 31% along c. Of the mean square motion between Ba and its nearest neighbours (Sb, Ba and Ga), 22% is along the bonds and the rest across them. There were 3 runs, in which the phonons' mesh, the k-points and the Fermi surface's mesh stood for supercells of the following widths. At 16, 32 and 95 Å, some phonons came out imaginary between the calculated wavevectors. At 18, 37 and 110 Å, a calculated phonon was imaginary, at 1.3i meV. At 18, 55 and 110 Å, a calculated phonon was imaginary, at 1.4i meV.", "The remaining notes are on the crystal's structure and ground state.", "The magnetic order is undecided, since no order with opposed spins was tried. DFT often gives a metal weak moments that the real one lacks, so this one's may not be real."]}, "run_times": {"this_property": ["r²SCAN single point (9 atoms, 45 k-points): 16 s on 4 vCPUs (Intel Xeon).", "r²SCAN relaxation (9 atoms, 112 k-points, 4 steps): 45 s on 4 vCPUs (Intel Xeon).", "r²SCAN relaxation (9 atoms, 360 k-points, 3 steps): 24 s on 16 vCPUs (Intel Xeon).", "r²SCAN DFPT electron–phonon coupling with its ground state, Boltzmann resistivity and Eliashberg equations, completed despite an imaginary phonon, 3 runs (9 atoms): from 18 min (96 k-points, 12-point q-mesh, 2,592-point fine k- and q-mesh) to 30 min (432 k-points, 16-point q-mesh, 3,456-point fine k- and q-mesh) on 60 vCPUs (Intel Xeon), summing to 70 min.", "Together these used 71 vCPU-hours."]}}